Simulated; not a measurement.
{"material": "Fddd TiSi₂(010) on P-3m1 Ge₂Sb₂Te₅(0001)", "family": "metals on semiconductors and insulators", "design": {"substrate": "Ge2Sb2Te5", "film": "TiSi2", "fit": 1}, "method": "One abrupt interface between two stoichiometric slabs in vacuum, at 0 K, with the film strained to the substrate. Indices are on the axes of each space group's standard setting. Each crystal was relaxed beforehand in r²SCAN+rVV10 in VASP. The learned potential PET-MAD ranked its faces and endings, and with D3 chose the arrangement, and but for magnetic metals and some other magnets set the film's thinning and inner displacements and each slab's far face, which DFT holds as they are. r²SCAN+rVV10 in our DFT code (PAW, 480 eV, dipole correction) relaxed up to 6 Å on each side of the interface, and the same atoms of each slab alone, for up to three pairs of endings. The values are those of the pair with the highest work of separation less the cost of its two cuts, which is the potential's less what the bare slabs gain in DFT. Band edges are those of the unstrained bulk crystals in HSE06, plus any spin–orbit shift from r²SCAN in VASP, lined up by the atoms' potentials in each slab's middle, and followed to the interface along any field there.", "check_against_measurements": {"summary": "The barriers were compared with published measurements on 249 pairs, whatever face was measured and with a pair's two barriers related by its measured gap, and were 0.45 eV off for electrons and 0.53 for holes (root mean square), with the largest misses on wide gaps. Their differences between two substrates under one metal beat predicting none, though for electrons only narrowly without the gaps of over 5 eV, but those between two metals on one substrate didn't: they were 0.44 eV off against 0.38, though 70% of those measured at 0.2 eV or more had the right sign. The works were compared with those of 62 pairs, mostly from liquid drops on ceramics or glass and then raised by 28% (the median by which the solid metals' calculated surface energies exceed their liquids' measured surface tensions), and were 0.76 J/m² too high on average, most of all on nitrides, SiC and diamond, and their differences were worse than predicting none (1.04 against 0.54 J/m²). The dipole is unchecked. Where two metals' barriers were calculated to differ by 0.65 eV or more, the measured difference was typically a third of that, so a ranking of metals is the calculation's, and may not hold in real contacts. The 25 electron barriers that were calculated at 0.6 eV or less, with 1.5 eV or more for holes, were 0.5 eV too low on average. About a fifth of the library was added after this comparison: most of its magnets, ordered alloys and semimetals, every crystal of over 24 atoms, and those with Pr, Nd or a noble gas. Eleven electron barriers with those metals, seven of them Cr's, were then 0.77 eV off, or 0.43 without Cr on BN, which was 2.2 eV too low. Three more were stopped unfinished.", "properties": {"electron barrier": {"bar": "missed, with an error in a change of substrate of 0.63 eV, against a bar of 0.40 and 1.31 for predicting no change", "least_change_taken_as_resolved": "0.65 eV"}, "hole barrier": {"bar": "missed, with an error in a change of substrate of 0.80 eV, against a bar of 0.40 and 1.71 for predicting no change", "least_change_taken_as_resolved": "0.8 eV"}}, "failed": {"a barrier's change between two metals on one substrate": "an error of 0.44 eV, against a bar of 0.40 and 0.38 for predicting no change", "work of separation": "an error in a change of 1.04 J/m², against a bar of 0.45 and 0.54 for predicting no change"}}, "known_limit": "Against measurements of liquid metals on crystals with a gap, this method's works of separation did worse than predicting no change. They are those of ideal, clean faces, and can be many times the measured ones, above all on diamond, SiC and nitrides.", "warnings": ["Spin–orbit coupling may close or invert Ge₂Sb₂Te₅'s gap, which these edges don't allow for, so they may be out by a few tenths of an eV.", "Ge₂Sb₂Te₅ is a small ordered cell, which stands for a crystal whose mixed atoms are usually disordered. Its gap and band edges may differ from a random one's by a few tenths of an eV.", "Nothing tests how far the two crystals would react in time, or whether this interface could be grown. Other faces, endings or oxygen contents can give very different values."], "caution": "Some of these results are doubtful; see the notes after them.", "substrate": {"formula": "Ge2Sb2Te5", "space_group": "P-3m1", "lattice_lengths_A": [4.243, 4.243, 17.33], "face": "(0001)", "cells_in_the_ending": 1, "outer_planes_before_relaxing": "Te, Sb at 1.7 Å", "on_the_relaxed_bare_face": "each element's outermost atom lies at a depth of 0.0 Å for Te, 1.7 Å for Sb and 5.4 Å for Ge", "hse06_gap_eV": 0.33, "r2scan_rvv10_gap_without_spin_orbit_coupling_eV": 0.37, "spin_orbit_coupling_included": true, "bare_ionisation_energy_eV": 4.68, "bare_electron_affinity_eV": 4.35}, "film": {"formula": "TiSi2", "space_group": "Fddd", "lattice_lengths_A": [4.777, 8.226, 8.508], "face": "(010)", "cells_in_the_ending": 1, "outer_planes_before_relaxing": "Si, Ti at 0.7 Å, Si at 1.4 Å, Si at 2.1 Å", "on_the_relaxed_bare_face": "each element's outermost atom lies at a depth of 0.0 Å for Si and 0.6 Å for Ti", "note": "The lattice lengths are the unstrained crystal's, and the bare levels the strained film's.", "bare_work_function_eV": 4.61}, "fit": "3 cells of TiSi₂(010) on 4 of Ge₂Sb₂Te₅(0001), with [301] along [11-20], in 62.4 Å² and 126 atoms; the film is strained by +2.6% and −0.2% in the plane and +0.1% along its normal", "values": {"electron_barrier_eV": 0.27, "hole_barrier_eV": 0.07, "work_of_separation_J_per_m2": 0.95, "shortest_distance_across_A": 2.81, "interface_dipole_eV": -0.01}, "standard_errors": {"electron_barrier_eV": 0.2, "hole_barrier_eV": 0.2, "interface_dipole_eV": 0.2}, "definitions": {"electron_barrier_eV": "The substrate's conduction edge less the Fermi level.", "hole_barrier_eV": "The Fermi level less the substrate's valence edge.", "work_of_separation_J_per_m2": "The energy to part the interface into two relaxed slabs, with the film still strained.", "shortest_distance_across_A": "The shortest distance between an atom of the substrate and one of the film.", "interface_dipole_eV": "How far joining raises the film's levels against the substrate's, from where a common vacuum level puts them.", "standard_errors": "Rough allowances for tied endings, a field in a slab, charge in r²SCAN's bands or a semimetal's gap on the k-mesh. They aren't statistical, and leave out the method's own error."}, "search": ["the learned potential PET-MAD, with D3's dispersion, relaxed 32 placings, and has a work of separation of 1.19 J/m² for this one", "Ge₂Sb₂Te₅ ends, before relaxing and in one cell of its face, in Te, Sb at 1.7 Å", "TiSi₂ ends, before relaxing and in one cell of its face, in Si, Ti at 0.7 Å, Si at 1.4 Å, Si at 2.1 Å"], "other_endings": [], "bonding": "shortest distance across 2.81 Å (Ti–Te, the film's atom first); contacts within 1.17 times their covalent radii and 0.7 Å of both atoms' shortest: Ti–Te 8.0 per nm² at 2.81–3.00 Å, Si–Sb 1.6 per nm² at 2.82 Å, Si–Te 1.6 per nm² at 2.90 Å, Ti–Sb 1.6 per nm² at 3.12 Å", "structure": {"cell_A": [[8.487, 0.0, 0.0], [-4.243, 7.35, 0.0], [0.0, 0.0, 60.48]], "symbols": "Te Sb Te Ge Te Ge Te Sb Te Te Sb Te Ge Te Ge Te Sb Te Te Sb Te Ge Te Ge Te Sb Te Te Sb Te Ge Te Ge Te Sb Te Te Sb Te Ge Te Ge Te Sb Te Te Sb Te Ge Te Ge Te Sb Te Te Sb Te Ge Te Ge Te Sb Te Te Sb Te Ge Te Ge Te Sb Te Si Ti Si Si Ti Si Si Ti Si Si Ti Si Si Ti Si Si Ti Si Si Ti Si Si Ti Si Si Ti Si Si Ti Si Si Ti Si Si Ti Si Si Ti Si Si Ti Si Si Ti Si Si Ti Si Si Ti Si Si Ti Si", "substrate_atoms": 72, "positions_from_the_learned_potential_A": [[2.12, 1.23, 7.83], [0.01, 0.0, 9.53], [0.0, 2.45, 11.55], [2.12, 1.22, 13.21], [0.0, 0.0, 14.93], [0.0, 2.45, 16.65], [2.12, 1.22, 18.3], [0.0, 0.0, 20.33], [0.0, 2.45, 22.04], [2.12, 1.22, 25.15], [0.0, 0.0, 26.85], [0.0, 2.45, 28.88], [2.12, 1.22, 30.54], [0.0, 0.0, 32.26], [0.0, 2.45, 33.98], [2.15, 1.26, 35.62], [4.12, 7.2, 37.32], [0.92, 0.69, 40.41], [0.0, 4.9, 7.83], [-2.12, 3.68, 9.53], [-2.12, 6.13, 11.55], [0.0, 4.9, 13.21], [-2.12, 3.67, 14.93], [-2.12, 6.12, 16.65], [0.0, 4.9, 18.3], [-2.12, 3.67, 20.33], [-2.12, 6.12, 22.04], [0.0, 4.9, 25.15], [-2.12, 3.67, 26.85], [-2.12, 6.12, 28.88], [0.0, 4.9, 30.54], [-2.12, 3.67, 32.26], [-2.12, 6.12, 33.98], [0.03, 4.91, 35.57], [-0.67, 2.89, 39.19], [-1.87, 5.51, 39.14], [6.37, 1.23, 7.83], [4.25, 0.0, 9.53], [4.25, 2.45, 11.55], [6.36, 1.22, 13.21], [4.24, 0.0, 14.93], [4.24, 2.45, 16.65], [6.36, 1.22, 18.3], [4.24, 0.0, 20.33], [4.24, 2.45, 22.04], [6.36, 1.22, 25.15], [4.24, 0.0, 26.85], [4.24, 2.45, 28.88], [6.36, 1.22, 30.54], [4.24, 0.0, 32.26], [4.24, 2.45, 33.98], [6.41, 1.23, 35.67], [-0.07, 7.34, 37.64], [4.1, 2.43, 39.36], [4.25, 4.9, 7.83], [2.13, 3.68, 9.53], [2.12, 6.13, 11.55], [4.24, 4.9, 13.21], [2.12, 3.67, 14.93], [2.12, 6.12, 16.65], [4.24, 4.9, 18.3], [2.12, 3.67, 20.33], [2.12, 6.12, 22.04], [4.24, 4.9, 25.15], [2.12, 3.67, 26.85], [2.12, 6.12, 28.88], [4.24, 4.9, 30.54], [2.12, 3.67, 32.26], [2.12, 6.12, 33.98], [4.27, 4.91, 35.61], [1.88, 3.57, 37.68], [2.17, 6.15, 39.23], [-1.6, 3.69, 52.65], [5.12, 0.71, 52.06], [0.78, 5.63, 51.24], [-1.26, 6.86, 50.89], [-1.27, 4.42, 50.08], [5.09, 0.73, 49.32], [0.85, 5.63, 48.74], [-1.27, 6.86, 48.05], [-1.27, 4.41, 47.34], [5.1, 0.73, 46.71], [0.85, 5.64, 45.98], [-1.27, 6.87, 45.32], [-1.27, 4.41, 44.69], [5.09, 0.75, 44.01], [5.15, 3.15, 43.19], [-1.42, 6.86, 42.86], [-1.24, 4.46, 41.83], [0.45, 7.32, 41.51], [2.64, 6.14, 52.65], [0.88, 3.16, 52.06], [0.78, 0.73, 51.24], [7.22, 1.96, 50.89], [2.97, 6.87, 50.08], [0.84, 3.18, 49.32], [0.85, 0.74, 48.74], [7.22, 1.96, 48.05], [2.97, 6.86, 47.34], [0.85, 3.18, 46.71], [0.84, 0.73, 46.02], [7.22, 1.96, 45.25], [2.96, 6.86, 44.68], [0.83, 3.17, 43.99], [0.83, 5.62, 43.2], [7.21, 1.98, 42.67], [3.03, 6.83, 41.87], [0.97, 3.4, 41.37], [2.64, 1.24, 52.65], [5.12, 5.61, 52.06], [5.02, 3.18, 51.24], [2.98, 4.41, 50.89], [2.97, 1.97, 50.08], [5.09, 5.63, 49.32], [5.1, 3.18, 48.74], [2.97, 4.41, 48.05], [2.97, 1.96, 47.34], [5.1, 5.63, 46.71], [5.09, 3.19, 45.97], [2.98, 4.41, 45.33], [2.96, 1.96, 44.7], [5.09, 5.63, 44.0], [0.79, 0.74, 43.28], [2.88, 4.41, 42.87], [2.96, 1.95, 41.89], [4.69, 4.78, 41.41]], "relaxed_positions_A": [[2.12, 1.23, 7.83], [0.01, 0.0, 9.53], [0.0, 2.45, 11.55], [2.12, 1.22, 13.21], [0.0, 0.0, 14.93], [0.0, 2.45, 16.65], [2.12, 1.22, 18.3], [0.0, 0.0, 20.33], [0.0, 2.45, 22.04], [2.12, 1.22, 25.15], [0.0, 0.0, 26.85], [0.0, 2.45, 28.88], [2.12, 1.22, 30.54], [0.0, 0.0, 32.26], [0.0, 2.45, 33.98], [2.18, 1.25, 35.62], [4.09, 7.21, 37.26], [0.91, 0.65, 40.47], [0.0, 4.9, 7.83], [-2.12, 3.68, 9.53], [-2.12, 6.13, 11.55], [0.0, 4.9, 13.21], [-2.12, 3.67, 14.93], [-2.12, 6.12, 16.65], [0.0, 4.9, 18.3], [-2.12, 3.67, 20.33], [-2.12, 6.12, 22.04], [0.0, 4.9, 25.15], [-2.12, 3.67, 26.85], [-2.12, 6.12, 28.88], [0.0, 4.9, 30.54], [-2.12, 3.67, 32.26], [-2.12, 6.12, 33.98], [0.05, 4.88, 35.58], [-0.68, 2.88, 39.24], [-1.88, 5.48, 39.14], [6.37, 1.23, 7.83], [4.25, 0.0, 9.53], [4.25, 2.45, 11.55], [6.36, 1.22, 13.21], [4.24, 0.0, 14.93], [4.24, 2.45, 16.65], [6.36, 1.22, 18.3], [4.24, 0.0, 20.33], [4.24, 2.45, 22.04], [6.36, 1.22, 25.15], [4.24, 0.0, 26.85], [4.24, 2.45, 28.88], [6.36, 1.22, 30.54], [4.24, 0.0, 32.26], [4.24, 2.45, 33.98], [6.4, 1.27, 35.69], [-0.08, 7.34, 37.7], [4.08, 2.37, 39.45], [4.25, 4.9, 7.83], [2.13, 3.68, 9.53], [2.12, 6.13, 11.55], [4.24, 4.9, 13.21], [2.12, 3.67, 14.93], [2.12, 6.12, 16.65], [4.24, 4.9, 18.3], [2.12, 3.67, 20.33], [2.12, 6.12, 22.04], [4.24, 4.9, 25.15], [2.12, 3.67, 26.85], [2.12, 6.12, 28.88], [4.24, 4.9, 30.54], [2.12, 3.67, 32.26], [2.12, 6.12, 33.98], [4.31, 4.88, 35.64], [1.83, 3.57, 37.7], [2.19, 6.13, 39.23], [-1.63, 3.69, 52.76], [5.1, 0.7, 52.16], [0.76, 5.62, 51.35], [-1.29, 6.86, 51.0], [-1.29, 4.42, 50.19], [5.06, 0.72, 49.43], [0.83, 5.63, 48.85], [-1.29, 6.86, 48.16], [-1.29, 4.41, 47.45], [5.07, 0.73, 46.82], [0.83, 5.63, 46.04], [-1.29, 6.86, 45.41], [-1.29, 4.4, 44.74], [5.07, 0.76, 44.05], [5.13, 3.18, 43.2], [-1.4, 6.83, 42.91], [-1.22, 4.45, 41.88], [0.46, 7.31, 41.54], [2.62, 6.14, 52.76], [0.86, 3.15, 52.16], [0.76, 0.72, 51.35], [7.2, 1.96, 51.0], [2.95, 6.87, 50.19], [0.82, 3.17, 49.43], [0.83, 0.73, 48.85], [7.19, 1.96, 48.16], [2.95, 6.86, 47.45], [0.83, 3.18, 46.82], [0.82, 0.73, 46.08], [7.19, 1.96, 45.31], [2.94, 6.86, 44.76], [0.82, 3.17, 44.07], [0.86, 5.61, 43.24], [7.2, 1.96, 42.67], [3.02, 6.81, 41.94], [1.02, 3.43, 41.42], [2.62, 1.24, 52.76], [5.1, 5.6, 52.16], [5.0, 3.17, 51.35], [2.96, 4.41, 51.0], [2.95, 1.97, 50.19], [5.06, 5.62, 49.43], [5.07, 3.18, 48.85], [2.95, 4.41, 48.16], [2.95, 1.96, 47.45], [5.07, 5.63, 46.82], [5.07, 3.18, 46.03], [2.95, 4.41, 45.39], [2.94, 1.96, 44.79], [5.07, 5.64, 44.09], [0.79, 0.74, 43.37], [2.93, 4.36, 42.81], [2.91, 1.89, 42.01], [4.84, 5.04, 41.48]], "largest_force_eV_per_A": 0.053}, "notes_on_the_results": {"warnings": ["The Fermi level has reached r²SCAN's own valence band, whose carriers hold it back, so the barriers are less sure. The edges are read just behind the relaxed atoms.", "The joined cell has rearranged, moving an atom of Te in Ge₂Sb₂Te₅ by 2.3 Å, and another search could end elsewhere.", "The crystals have begun to react or mix, and the values include that. These atoms have lost at least half of their shortest bonds to their own crystal, and are bonded to the other: 1 Sb of Ge₂Sb₂Te₅ (from Te to Si)."]}, "run_times": ["structure search with the learned potential PET-MAD and D3 (126 atoms): 157 s on 16 vCPUs (AMD EPYC).", "r²SCAN+rVV10 potentials and edges of a bulk crystal in our DFT code (9 atoms): 9 s on 16 vCPUs (AMD EPYC).", "HSE06 band edges of a bulk crystal in our DFT code (9 atoms): 17 s on 16 vCPUs (AMD EPYC).", "r²SCAN+rVV10 relaxation of a slab in our DFT code, 3 runs (54 to 126 atoms): 70 to 345 s each on 16 vCPUs (AMD EPYC, Intel Xeon).", "r²SCAN+rVV10 single point of a slab in our DFT code, 3 runs (54 to 126 atoms): 51 to 514 s each on 16 vCPUs (Intel Xeon)."]}